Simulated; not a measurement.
{"film": "amorphous In–Ga–Zn oxide (In:Ga:Zn = 1:3:2)", "defect": "two H in an oxygen vacancy", "series": "Pairs of H in oxygen vacancies in amorphous In–Ga–Zn oxide (In:Ga:Zn = 1:3:2), from site to site", "method": "Plane-wave PAW DFT in our DFT code, at the one k-point (¼, ¼, ¼) and at the film's own fixed lattice. r²SCAN found the structures, with the middle of a smooth cutoff at 330 eV in the searches and then at 540 eV. HSE06, DD-PBE0 and HISS are single points at those structures, at 510 eV. DD-PBE0 has 1/ε∞ = 0.294 of exact exchange, by the film's calculated ε∞, and HISS is a double range-separated hybrid. An even number of electrons was relaxed without spin, and then tested for a lower magnetic state in r²SCAN, but in the hybrids only at saddles with a narrow gap. \"HSE06, relaxed\" is no single point, but has each structure converged again in HSE06. At each charge DFT relaxed starting structures about the site, and for a full shell that stayed there a learned potential proposed more. The lowest form at the site was taken, which needn't be the lowest in the cell. Where hops were searched, it then settled, step by step, into any lower minimum that it reaches with its electrons kept, either over less than 0.2 eV or, if that minimum is no hop away, by a way no higher than its lowest hop. Values are for the settled form unless they say otherwise. At charge 0 only forms with both H on metals were searched, and others may lie lower. At +2, which was searched less widely, the pair is H₂, or one H on metal with a hydroxyl near it. A hop moves an O or H by over 1.5 Å to another site, or changes what an H is bonded to. It keeps any trapped electrons at every minimum and saddle on its way, and in r²SCAN has a barrier back of at least 0.15 eV. Its barrier is r²SCAN's highest saddle over the start, with no zero-point energy or correction for images. Where it has several, those within 0.1 eV of that one were tested too, and some lower ones, as where its prefactor is large. Its rate adds the waiting time over any of them that lengthens the wait by a quarter or more in some method. An untested one may still be the slowest. A rate is along that one way, and counts no time in any minimum but the start. A hop's end may fall further. A single hop may be undone, so these aren't the activation energies of diffusion. Climbing-image nudged elastic bands (NEBs) ran towards the likeliest neighbouring minima. A saddle was sought at each hump, and any that converged was relaxed down both sides, until saddles, or NEBs with no hump, joined the two ends, or a few rounds had run. The lowest hops found are given, with each sort of end in turn. Rates are from harmonic transition-state theory with quantum modes and no thermal expansion, times Skodje and Truhlar's tunnelling factor for a parabolic barrier. A prefactor is one saddle's rate divided by exp(−barrier/kT), so it includes the zero-point energy, which the barrier leaves out. Every method's rate has r²SCAN's prefactor, in which any other mode within 15 cm⁻¹ of zero counts as 15. The modes are the whole cell's, at the lower cutoff. Structures and charges are r²SCAN's. In, Ga and Zn count as bonded to O within 2.65, 2.35 and 2.5 Å, and to H within 2.45, 2.2 and 2.25. A bond to O is broken or made if it passes that by 0.15 Å on both sides. Coordinates are in Å from the O, the vacant site, the H or the middle of two H.", "film's_making": "The film is modelled by 8 cubic, periodic and stoichiometric cells of 168 atoms, with no surface and no hydrogen of their own. A learned potential cooled each from a melt, at 10 K/ps from 1,900 to 700 K, at no pressure. r²SCAN relaxed the cells to zero pressure, though a cube keeps a shear stress of about 1 GPa, and aged them: it put a vacancy (neutral, and +2) or a proton at each O, or a hydride beside each metal atom, relaxed, undid that and relaxed again, and kept any form that was over 0.04 eV lower with no O–O or metal–metal bond. A wider search can still find lower ones. A sputtered or ALD film isn't made so, and its structure may differ.", "known_errors": "At 34 sites r²SCAN's search was repeated with twice the effort and another seed. Of their 50 lowest barriers, 37 stayed within 0.05 eV. The rest moved by a median of 24%, and three several-fold, mostly as the defect began in another form. At the full cutoff and with opposite finite differences, 12 hops' r²SCAN prefactors moved by 0.08 of a decade (root mean square; 20%), but the harmonic approximation itself wasn't tested. Converged again in cells eight times as large, in r²SCAN at the lower cutoff, 61 barriers moved by 0.10 eV (root mean square; 12% of their mean), and most where the defect rearranges the film widely. Nine more had saddles whose filled level lay over r²SCAN's conduction edge or within 0.3 eV of it, and at least four of those ionised. Even with their electrons kept at the defect, the nine fell by 25% on average (17% in HSE06 at those structures), and two by over 75%. At the same structures, 31 r²SCAN barriers differed in VASP by 0.05 eV (root mean square; 6%). Against the RPA at the same structures, 36 barriers of defects with H were on average 12% lower in r²SCAN, and 7 to 8% in HSE06 and DD-PBE0, while HISS's scattered by 12%. For 24 of bare vacancies, the root mean square difference was 5% in HSE06 and DD-PBE0, 10% in r²SCAN and 14% in HISS.", "lab_check": "We found no measured barrier or rate that is known to be this defect's, so these values are unchecked. Models of films' anneals and transistors' drift that were built on like calculations have missed their tests against measurements.", "cell": {"atoms": "In12 Ga36 Zn24 O96", "side_Å": 12.92, "film's_density_g/cm³": 5.48}, "site": "cell 4, site 145 (In2Ga), an O that was chosen at random, apart from its cell's others", "charges": [{"charge": "0", "start": {"vacant_O_site_in_the_perfect_film": {"its_metals_(and_how_many_O_each_has)": "Ga at 1.85 Å (5 O), In at 2.09 Å (5 O), In at 2.09 Å (6 O)", "Bader_charge_e": -1.28, "electron's_potential_energy_over_the_mean_at_O_eV": 0.24}, "hydrogen_is": "two H on metals", "hydrogen": [{"nearest_O_Å": 2.366, "its_metals": "In at 1.69 Å (4 O), Ga at 2.15 Å (4 O), In at 2.20 Å (4 O)", "other_H_Å": 2.199, "Bader_charge_e": -0.44}, {"nearest_O_Å": 2.497, "its_metals": "Ga at 1.76 Å (4 O), In at 1.94 Å (4 O)", "other_H_Å": 2.199, "Bader_charge_e": -0.48}]}, "search": "31 relaxations at neighbouring places, 26 NEBs and 36 saddles", "ionising": "It can give electrons to the conduction band, as it becomes one H on metal and a hydroxyl. In r²SCAN the lowest such way found has its top 1.70 eV over the start. That is only an upper bound, and has no rate, since the band lies well over its true edge at this k-point.", "hops": [{"hop": "from two H on metals to one H on metal and a hydroxyl", "saddles_on_the_way": 1, "H_moves_Å": [3.97, 0.48], "film's_change": {"furthest_move": "O by 1.12 Å", "move_over_0.5_Å": "1 O", "bonds_broken": "1 In–O and 1 Ga–O", "bonds_made": "1 In–O"}, "saddle": {"its_unstable_mode_moves_most": "H", "hydrogen": [{"nearest_O_Å": 1.304, "next_O_Å": 2.56, "between_those_O_Å": 2.56, "nearest_O's_metals": "Ga at 1.87 Å (4 O), Zn at 1.97 Å (4 O), Ga at 1.99 Å (4 O)", "its_metals": "In at 1.81 Å (4 O), Ga at 2.10 Å (4 O)", "other_H_Å": 2.598, "Bader_charge_e": 0.08}, {"nearest_O_Å": 2.571, "its_metals": "Ga at 1.72 Å (4 O), In at 1.92 Å (4 O)", "other_H_Å": 2.598, "Bader_charge_e": -0.48}], "atoms_within_3.5_Å_of_the_moving_H_xyz": "H 0.00 0.00 0.00; O -0.34 -0.11 1.25; In -0.36 -0.09 -1.78; Ga 1.14 -1.43 1.03; Ga -2.18 -0.11 0.91; O 2.19 0.27 1.30; H 0.09 -2.58 0.30; O -2.49 -0.41 -0.85; Zn 0.72 1.16 2.32; Zn 2.57 1.52 -0.45; O 2.16 0.47 -2.07; O -0.79 1.89 -2.25; O 2.57 -2.06 -0.13; O 1.44 3.03 0.12", "imaginary_wavenumber_cm⁻¹": 857}, "end": {"hydrogen_is": "one H on metal and a hydroxyl", "hydrogen": [{"nearest_O_Å": 1.016, "next_O_Å": 1.56, "between_those_O_Å": 2.57, "nearest_O's_metals": "Ga at 1.85 Å (4 O), Zn at 1.97 Å (4 O), In at 2.63 Å (5 O)", "other_H_Å": 5.26, "Bader_charge_e": 0.63}, {"nearest_O_Å": 2.534, "its_metals": "Ga at 1.80 Å (3 O), In at 1.88 Å (4 O)", "other_H_Å": 5.26, "Bader_charge_e": -0.47}], "trapped_electrons": {"of_the_highest_filled_level": "In with 5 O has 19% (and gains 0.56 e), Ga with 3 O has 17% (and gains 0.71 e)", "closest_of_those_metals": "In–Ga at 2.76 Å, against 3.11 in the perfect film"}}, "end_over_the_start_eV": {"r²SCAN": 0.03, "HSE06": 0.0, "DD-PBE0": 0.04, "HISS": 0.15, "HSE06, relaxed": 0.0}, "barrier_eV": {"r²SCAN": 1.11, "HSE06": 1.15, "DD-PBE0": 1.21, "HISS": 1.35, "HSE06, relaxed": 1.15}, "barrier's_range_across_methods": {"eV": 0.24, "percent_of_their_mean": 20}, "zero-point_change_eV": -0.08, "rates": {"100 °C": {"prefactor_THz": 180.0, "log10_of_the_rate_per_second": {"r²SCAN": -0.7, "HSE06": -1.3, "DD-PBE0": -2.0, "HISS": -4.0, "HSE06, relaxed": -1.3}, "range_in_decades": 3.3, "H's_rate_over_D's": 2.5}, "250 °C": {"prefactor_THz": 92.0, "log10_of_the_rate_per_second": {"r²SCAN": 3.3, "HSE06": 2.9, "DD-PBE0": 2.3, "HISS": 0.9, "HSE06, relaxed": 2.9}, "range_in_decades": 2.4, "H's_rate_over_D's": 1.9}, "400 °C": {"prefactor_THz": 68.0, "log10_of_the_rate_per_second": {"r²SCAN": 5.5, "HSE06": 5.2, "DD-PBE0": 4.8, "HISS": 3.7, "HSE06, relaxed": 5.2}, "range_in_decades": 1.8, "H's_rate_over_D's": 1.7}}}, {"hop": "H moves among the metals", "saddles_on_the_way": 1, "at_the_highest": "a rearrangement on the way", "H_moves_Å": [1.62, 2.5], "film's_change": {"furthest_move": "Ga by 0.68 Å", "move_over_0.5_Å": "1 Ga, 1 Zn and 2 O", "bonds_broken": "2 Ga–O and 1 Zn–O", "bonds_made": "3 Zn–O"}, "saddle": {"its_unstable_mode_moves_most": "H", "hydrogen": [{"nearest_O_Å": 2.497, "its_metals": "Ga at 1.70 Å (4 O), In at 1.97 Å (4 O)", "other_H_Å": 2.609, "Bader_charge_e": -0.47}, {"nearest_O_Å": 2.37, "its_metals": "Ga at 1.66 Å (4 O)", "other_H_Å": 2.609, "Bader_charge_e": -0.48}], "atoms_within_3.5_Å_of_the_moving_H_xyz": "H 0.00 0.00 0.00; Ga -1.43 -0.45 0.71; Ga 1.70 0.28 -1.41; O 2.17 -0.96 -0.11; O -2.14 1.05 -0.15; O -0.73 -2.26 0.68; Ga 1.10 -2.15 0.81; H 0.70 -0.62 -2.44; O 0.40 1.82 -1.88; O 0.88 2.11 1.39; O -1.18 0.09 2.55; Ga -1.47 1.79 -1.63; O -2.10 -1.33 -1.84; Zn 1.33 2.97 -0.41; O 1.62 -1.66 2.53", "imaginary_wavenumber_cm⁻¹": 28}, "end": {"hydrogen_is": "two H on metals", "hydrogen": [{"nearest_O_Å": 2.526, "its_metals": "Ga at 1.72 Å (3 O), In at 1.91 Å (4 O)", "other_H_Å": 2.531, "Bader_charge_e": -0.48}, {"nearest_O_Å": 2.314, "its_metals": "Ga at 1.60 Å (3 O), Ga at 1.99 Å (4 O)", "other_H_Å": 2.531, "Bader_charge_e": -0.45}]}, "end_over_the_start_eV": {"r²SCAN": 0.93, "HSE06": 1.06, "DD-PBE0": 1.1, "HISS": 1.19, "HSE06, relaxed": 1.05}, "barrier_eV": {"r²SCAN": 1.11, "HSE06": 1.26, "DD-PBE0": 1.31, "HISS": 1.45}, "barrier's_range_across_methods": {"eV": 0.34, "percent_of_their_mean": 27}, "zero-point_change_eV": -0.08, "rates": {"100 °C": {"prefactor_THz": 470.0, "log10_of_the_rate_per_second": {"r²SCAN": -0.3, "HSE06": -2.4, "DD-PBE0": -3.0, "HISS": -4.9}, "range_in_decades": 4.6, "H's_rate_over_D's": 1.2}, "250 °C": {"prefactor_THz": 320.0, "log10_of_the_rate_per_second": {"r²SCAN": 3.8, "HSE06": 2.3, "DD-PBE0": 1.9, "HISS": 0.5}, "range_in_decades": 3.3, "H's_rate_over_D's": 1.1}, "400 °C": {"prefactor_THz": 270.0, "log10_of_the_rate_per_second": {"r²SCAN": 6.1, "HSE06": 5.0, "DD-PBE0": 4.6, "HISS": 3.6}, "range_in_decades": 2.6, "H's_rate_over_D's": 1.1}}, "notes": ["At the saddle, a run in relaxed HSE06 failed."]}, {"hop": "from two H on metals to H₂", "saddles_on_the_way": 3, "H_moves_Å": [2.98, 1.5], "film's_change": {"furthest_move": "Zn by 0.94 Å", "move_over_0.5_Å": "1 Zn and 1 O", "bonds_broken": "1 Zn–O", "bonds_made": "1 In–O and 1 Zn–O"}, "saddle": {"its_unstable_mode_moves_most": "H", "hydrogen": [{"nearest_O_Å": 2.501, "its_metals": "Ga at 2.00 Å (4 O), In at 2.14 Å (4 O), In at 2.36 Å (4 O)", "other_H_Å": 0.992, "Bader_charge_e": -0.11}, {"nearest_O_Å": 2.494, "its_metals": "In at 1.94 Å (4 O)", "other_H_Å": 0.992, "Bader_charge_e": -0.27}], "atoms_within_3.5_Å_of_the_moving_H_xyz": "H 0.00 0.00 0.00; H 0.04 -0.93 0.36; Ga 1.18 0.94 1.31; In -0.32 1.76 -1.18; In 0.87 -1.90 -1.11; O -1.03 -1.31 -1.87; O 2.54 0.18 0.26; O -0.26 2.19 1.49; O -2.48 1.62 -0.41; Ga -2.25 -1.88 -0.62; O 1.28 -0.24 2.74; O -2.76 -1.04 0.93; O 1.91 -0.56 -2.38; Ga -2.07 2.13 1.30; Ga 2.84 0.77 -1.52; O -0.67 1.15 -3.21", "imaginary_wavenumber_cm⁻¹": 666}, "end": {"hydrogen_is": "H₂", "hydrogen": [{"nearest_O_Å": 2.253, "other_H_Å": 0.755, "Bader_charge_e": -0.07}, {"nearest_O_Å": 2.024, "other_H_Å": 0.755, "Bader_charge_e": 0.03}], "trapped_electrons": {"of_the_highest_filled_level": "In with 4 O has 25% (and gains 0.73 e), Ga with 4 O has 12% (and gains 0.35 e)", "closest_of_those_metals": "In–Ga at 2.78 Å, against 3.11 in the perfect film"}}, "end_over_the_start_eV": {"r²SCAN": 0.55, "HSE06": 0.66, "DD-PBE0": 0.76, "HISS": 1.01}, "barrier_eV": {"r²SCAN": 1.19, "HSE06": 1.34, "DD-PBE0": 1.45, "HISS": 1.69, "HSE06, relaxed": 1.33}, "barrier's_range_across_methods": {"eV": 0.5, "percent_of_their_mean": 36}, "zero-point_change_eV": -0.14, "rates": {"100 °C": {"prefactor_THz": 7300.0, "log10_of_the_rate_per_second": {"r²SCAN": -0.2, "HSE06": -2.2, "DD-PBE0": -3.7, "HISS": -7.0, "HSE06, relaxed": -2.2}, "range_in_decades": 6.8, "H's_rate_over_D's": 2.5}, "250 °C": {"prefactor_THz": 3000.0, "log10_of_the_rate_per_second": {"r²SCAN": 4.0, "HSE06": 2.6, "DD-PBE0": 1.5, "HISS": -0.8, "HSE06, relaxed": 2.6}, "range_in_decades": 4.8, "H's_rate_over_D's": 1.9}, "400 °C": {"prefactor_THz": 2000.0, "log10_of_the_rate_per_second": {"r²SCAN": 6.4, "HSE06": 5.3, "DD-PBE0": 4.5, "HISS": 2.6, "HSE06, relaxed": 5.3}, "range_in_decades": 3.8, "H's_rate_over_D's": 1.7}}, "notes": ["At the end, relaxing in HSE06 led to another structure, with a move of 0.6 Å, so that has no value.", "Its prefactor is unusually large, as the modes are much softer at the saddle. The harmonic rate may be too high, or another of its saddles may limit it."]}]}], "note_on_the_runs": "A run of rough relaxations has up to four, with the time of all and the steps of the longest.", "run_times": ["rough r²SCAN relaxations of a search, in our DFT code, 8 runs (169 atoms): 319 to 609 s each on 8 vCPUs (AMD EPYC, Intel Xeon).", "rough r²SCAN bands, with their saddles and descents, in our DFT code, 26 runs (169 atoms): 255 to 2,990 s each on 8 vCPUs (AMD EPYC, Intel Xeon).", "r²SCAN saddle search and single point, in our DFT code, 4 runs (169 atoms): 323 to 1,025 s each on 8 vCPUs (AMD EPYC, Intel Xeon).", "single points in HSE06, DD-PBE0, HISS, with the search for lower states, in our DFT code, 6 runs (169 atoms): 46 to 122 s each on one H200.", "r²SCAN relaxation and single point, in our DFT code, 3 runs (169 atoms): 284 to 322 s each on 8 vCPUs (AMD EPYC, Intel Xeon).", "HSE06 relaxation and single point, in our DFT code, 3 runs (169 atoms): 29 to 36 s each on one H200.", "the whole cell's rough r²SCAN force constants, by finite differences, in our DFT code, 2 runs (169 atoms): 158 to 210 s each on one H200.", "HSE06 saddle search and single point, in our DFT code, 2 runs (169 atoms): 32 to 34 s each on one H200.", "the whole cell's rough r²SCAN force constants, by finite differences, in our DFT code, 2 runs (169 atoms): 194 to 215 s each on one H100."]}